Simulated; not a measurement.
{"subject": "Diffusion of H as an interstitial along the (101)[010] symmetric tilt boundary of CuAl2 (θ phase)", "series": ["Interstitials diffusing along the (101)[010] symmetric tilt boundary of CuAl2 (θ phase), in which the moving element changes", "Diffusion of H as an interstitial along grain boundaries of CuAl2 (θ phase), in which the boundary changes"], "method": "Plane-wave PAW r²SCAN, at a cutoff of 510 eV, with no spin–orbit coupling, zero-point energy, tunnelling or entropy. The periodic cell has 168 sites and one defect, 9.8 Å from its images. Its size is fixed, as are the atoms at its second boundary, 13.3 Å away. The perfect crystal's cell has 96 sites, and meshes that are about as dense. A learned potential proposed the defect's forms and the hops between them, some of several atoms at once, within about 4.5 Å of the boundary. An optimiser of ours then relaxed on r²SCAN's forces the forms that might be lowest, and the forms and saddles of the lowest routes, aiming at 0.03 eV/Å, on 4 k-points and with a Gaussian smearing of 0.25 eV. Those runs had no spin. Hops in which atoms pass from site to site in a ring round the cell, or that take an antisite about half its width from the rest of the defect, were left out. Each relaxed hop was traced from end to end, in steps that move no atom by more than about 0.7 Å, so a short one may have no points but its ends and its top. No frequencies were calculated. Each energy is a single point on 23 k-points, with a search for lower electronic states, extrapolated from a smearing of 0.15 eV. There the program solves a few k-points and interpolates to the rest, and the search's trials take a coarser mesh. The other methods are such single points on r²SCAN's deciding structures, on 23 k-points, scaled to their own volume of CuAl2: PBEsol (480 eV, lengths × 1.0011) and RPBE (480 eV, lengths × 1.0199). Lengths, charges and moments are r²SCAN's. A route is a chain of hops that carries H on without end, at least partly along the named direction, and its migration barrier is its highest point over that defect's lowest form. Each migration barrier counts from the lowest state in its own cell, so where the boundary binds the mover it can have a higher one than the crystal and still carry more.", "known_errors": "In random cases without a gap, a second search, twice as hard and on another potential, changed the easiest direction's value by 0.03 eV on average (2% of the mean value), and by over 0.1 eV in 4 of 32, and the other direction's by 0.02 eV on average (1% of the mean value), and by over 0.1 eV in 3 of 32. In tests, mostly of metals' grain boundaries, a new search in a cell of about twice the area changed the easiest direction's value by 0.15 eV on average (8% of the mean value), and by over 0.1 eV in 7 of 12, and the other direction's by 0.13 eV on average (6% of the mean value), and by over 0.1 eV in 3 of 11. One ordered boundary or interface at 0 K isn't a real one, which is more disordered and has many routes.", "lab_check": "Too few measurements could be compared to pass or fail our migration barriers in conducting compounds. The mean error of r²SCAN was 1.56 eV for 3 loosely measured activation energies of guests in films of TiN (205% of their size, with all of ours too high). Such measurements disagree widely, and a film may have open gaps between its grains.", "clean_boundary": {"method": "r²SCAN", "crystal": "θ phase", "disorientation_deg": 77.37, "energy_J_m2": 0.232, "excess_volume_A": 0.16, "work_of_separation_J_m2": 2.21, "roomiest_hole_radius_A": 1.97, "roomiest_hole_radius_in_the_bulk_A": 1.85, "repeat_in_coincidence_cells": 1, "found_by": "A search of 2,770 trials on interatomic potentials, ranked by the learned PET-MAD, varied the grains' slide, the boundary's number of atoms and its repeat, at the crystal's composition. r²SCAN relaxed the lowest candidates, and this is the lowest of those that ended soundly, or the simplest that ties with it. Another form lies within 3% of its energy."}, "in_the_perfect_crystal": [{"defect": "H as an interstitial", "searched": {"PET-MAD": {"starts": 31, "forms": 3, "paths": 24}, "r²SCAN": {"forms": 1, "paths": 1}}, "forms": [{"form": "A", "H": {"neighbours_A": {"Al": [1.63, 1.63]}, "next_atom_beyond_those_A": 2.8, "Voronoi_volume_A3": 11.4, "Bader_charge_e": -0.94}, "over_the_lowest_form_eV": {"r²SCAN": 0.0}}], "main_hops": [{"hop": 1, "between_forms": ["A", "A"], "atoms_that_move_A": [["H", 2.4]], "H_at_the_top": {"neighbours_A": {"Al": [1.91, 1.91, 1.91, 1.91]}, "next_atom_beyond_those_A": 2.99, "Voronoi_volume_A3": 10.1, "Bader_charge_e": -1.25}, "top_over_its_two_ends_eV": {"r²SCAN": [0.09, 0.09]}, "top_over_the_lowest_form_eV": {"r²SCAN": 0.09}}], "lowest_route_in_any_direction": {"hops_in_a_repeat": 2, "repeat_A": 4.8, "highest_hop": 1, "migration_barrier_eV": {"r²SCAN": 0.09, "PBEsol": 0.01, "RPBE": 0.12}}}], "at_the_boundary": [{"defect": "H as an interstitial", "searched": {"PET-MAD": {"starts": 106, "forms": 24, "paths": 290}, "r²SCAN": {"forms": 6, "paths": 3, "further_tops_looked_at": 11}}, "forms": [{"form": "A", "H": {"height_A": 2.41, "neighbours_A": {"Al": [1.66, 1.67]}, "next_atom_beyond_those_A": 2.49, "Voronoi_volume_A3": 12.0}, "over_the_lowest_form_eV": {"r²SCAN": 0.0}}, {"form": "B", "H": {"height_A": 0.03, "neighbours_A": {"Al": [1.76, 1.98, 2.03]}, "next_atom_beyond_those_A": 2.68, "Voronoi_volume_A3": 12.5}, "over_the_lowest_form_eV": {"r²SCAN": 0.03}}, {"form": "C", "H": {"height_A": 1.62, "neighbours_A": {"Cu": [1.67], "Al": [1.91, 1.98]}, "next_atom_beyond_those_A": 2.54, "Voronoi_volume_A3": 10.5}, "over_the_lowest_form_eV": {"r²SCAN": 0.41}}, {"form": "D", "H": {"height_A": 1.28, "neighbours_A": {"Cu": [1.66], "Al": [1.89, 1.92]}, "next_atom_beyond_those_A": 2.48, "Voronoi_volume_A3": 10.6}, "over_the_lowest_form_eV": {"r²SCAN": 0.41}}], "main_hops": [{"hop": 1, "between_forms": ["D", "C"], "atoms_that_move_A": [["H", 0.75]], "H_at_the_top": {"height_A": 1.54, "neighbours_A": {"Cu": [1.65], "Al": [1.91, 2.1, 2.21]}, "next_atom_beyond_those_A": 2.72, "Voronoi_volume_A3": 10.5}, "top_over_its_two_ends_eV": {"r²SCAN": [0.0, 0.01]}, "top_over_the_lowest_form_eV": {"r²SCAN": 0.41}}, {"hop": 2, "between_forms": ["B", "C"], "atoms_that_move_A": [["H", 2.41]], "H_at_the_top": {"height_A": 1.61, "neighbours_A": {"Al": [1.87, 1.98, 2.19], "Cu": [1.94]}, "next_atom_beyond_those_A": 2.58, "Voronoi_volume_A3": 10.4}, "top_over_its_two_ends_eV": {"r²SCAN": [0.41, 0.03]}, "top_over_the_lowest_form_eV": {"r²SCAN": 0.44}}, {"hop": 3, "between_forms": ["B", "D"], "atoms_that_move_A": [["H", 2.81]], "H_at_the_top": {"height_A": 0.88, "neighbours_A": {"Al": [1.74, 1.85], "Cu": [2.02]}, "next_atom_beyond_those_A": 2.43, "Voronoi_volume_A3": 10.5}, "top_over_its_two_ends_eV": {"r²SCAN": [0.68, 0.3]}, "top_over_the_lowest_form_eV": {"r²SCAN": 0.71}}], "lowest_route_along_[010]": {"hops_in_a_repeat": 3, "repeat_A": {"[010]": 3.0, "[-101]": 3.84}, "highest_hop": 3, "migration_barrier_eV": {"r²SCAN": 0.71, "PBEsol": 0.56, "RPBE": 0.6}}, "lowest_route_along_[-101]": {"hops_in_a_repeat": 3, "repeat_A": {"[010]": 3.0, "[-101]": 3.84}, "highest_hop": 3, "migration_barrier_eV": {"r²SCAN": 0.71, "PBEsol": 0.56, "RPBE": 0.6}}}], "result": {"in the perfect crystal": {"migration_barrier_eV": {"r²SCAN": 0.09, "PBEsol": 0.01, "RPBE": 0.12}}, "along [010]": {"migration_barrier_eV": {"r²SCAN": 0.71, "PBEsol": 0.56, "RPBE": 0.6}}, "along [-101]": {"migration_barrier_eV": {"r²SCAN": 0.71, "PBEsol": 0.56, "RPBE": 0.6}}, "segregation_energy_eV_negative_if_bound": {"r²SCAN": -0.13, "PBEsol": -0.08, "RPBE": -0.06}, "easiest_top_over_the_lowest_state_in_the_perfect_crystal_eV": {"r²SCAN": 0.58, "PBEsol": 0.48, "RPBE": 0.54}, "easiest_direction_less_the_perfect_crystal_eV": {"r²SCAN": 0.62, "PBEsol": 0.56, "RPBE": 0.48}, "agreement": "The methods agree on the sign. In r²SCAN, PBEsol and RPBE the migration barrier is higher along the boundary. They span 0.14 eV, or 23% of the largest.", "with_the_segregation_energy_counted": {"about": "That difference plus the segregation energy is the change in the activation energy of the flux that this defect carries, while it's dilute and in equilibrium with the perfect crystal. A strongly bound one soon fills its sites, and then gains less. Another defect may carry more.", "easiest_direction_less_the_perfect_crystal_eV": {"r²SCAN": 0.48, "PBEsol": 0.48, "RPBE": 0.42}, "agreement": "The methods agree on the sign. In r²SCAN, PBEsol and RPBE that flux has a higher activation energy along the boundary. They span 0.06 eV, or 12% of the largest."}, "log10_rates": {"about": "The common logarithm of (kT/h) exp(−E/kT), per second, with that migration barrier as E. The prefactor is assumed, and entropies and correlation are left out, so it may be off by a few powers of ten. It's for a defect that is already there.", "at_100_C": {"easiest direction": {"r²SCAN": 3.3, "PBEsol": 5.3, "RPBE": 4.8, "spread": 2.0}, "perfect crystal": {"r²SCAN": 11.7, "PBEsol": 12.8, "RPBE": 11.3, "spread": 1.5}}, "at_400_C": {"easiest direction": {"r²SCAN": 7.8, "PBEsol": 9.0, "RPBE": 8.7, "spread": 1.2}, "perfect crystal": {"r²SCAN": 12.5, "PBEsol": 13.1, "RPBE": 12.2, "spread": 0.9}}}}, "structures": {"of": "H as an interstitial, at the boundary, relaxed in r²SCAN", "cell_A": [[9.0021, -3.8423, 0.0], [6.0014, 7.6847, 0.0], [0.0, 0.0, 26.5595]], "boundary_at_z_A": 13.28, "symbols": "Al Al Cu Al Cu Cu Al Al Al Cu Al Cu Cu Al Al Al Cu Al Cu Cu Al Al Al Cu Al Cu Cu Al Al Al Cu Al Al Cu Al Al Cu Al Al Cu Al Al Cu Al Al Al Cu Al Cu Al Al Cu Al Al Cu Al Al Cu Al Al Cu Al Al Al Al Cu Al Al Cu Al Al Cu Al Al Cu Al Al Cu Al Al Al Cu Al Cu Al Al Cu Al Al Cu Al Al Cu Al Al Cu Al Al Al Al Cu Al Al Cu Al Al Cu Al Al Cu Al Al Cu Al Al Al Cu Al Cu Al Al Cu Al Al Cu Al Al Cu Al Al Cu Al Al Al Al Cu Al Al Cu Al Al Cu Al Al Cu Al Al Cu Al Al Al Cu Al Cu Al Al Cu Al Al Cu Al Al Cu Al Al Cu Al Al H", "lowest_form_A": [[1.08, 3.94, 0.0], [-2.0, 4.81, 0.0], [0.04, 6.2, 0.0], [-0.94, 2.45, 1.57], [-0.03, 0.06, 1.96], [-0.03, 0.06, 24.6], [-0.94, 2.45, 24.99], [7.08, 3.94, 0.0], [4.01, 4.81, 0.0], [6.04, 6.2, 0.0], [5.07, 2.45, 1.57], [5.97, 0.06, 1.96], [5.97, 0.06, 24.6], [5.07, 2.45, 24.99], [4.08, 7.78, 0.0], [1.0, 8.65, 0.0], [3.04, 10.04, 0.0], [2.07, 6.29, 1.57], [2.97, 3.9, 1.96], [2.97, 3.9, 24.6], [2.07, 6.29, 24.99], [10.08, 7.78, 0.0], [7.01, 8.65, 0.0], [9.04, 10.04, 0.0], [8.07, 6.29, 1.57], [8.97, 3.9, 1.96], [8.97, 3.9, 24.6], [8.07, 6.29, 24.99], [-0.9, 5.43, 2.37], [0.96, 3.92, 3.51], [0.0, 1.58, 3.81], [-2.04, 3.08, 4.17], [-0.95, 5.42, 5.37], [0.01, 3.07, 5.7], [2.06, 4.57, 6.04], [-2.06, 3.07, 7.19], [0.02, 4.57, 7.58], [0.97, 2.21, 7.89], [2.09, 4.61, 9.09], [0.02, 6.08, 9.48], [-1.08, 3.81, 9.66], [1.04, 2.1, 10.94], [0.03, 7.65, 11.33], [1.12, 5.42, 11.7], [-1.08, 3.74, 13.5], [1.9, 3.0, 13.29], [-0.04, 1.49, 13.28], [0.96, 5.26, 14.88], [0.04, 7.64, 15.26], [0.92, 2.25, 15.67], [-0.96, 3.76, 16.79], [0.01, 6.09, 17.11], [2.05, 4.6, 17.48], [0.97, 2.25, 18.66], [0.0, 4.59, 18.99], [-2.04, 3.09, 19.34], [2.04, 4.59, 20.52], [0.0, 3.09, 20.87], [-0.96, 5.44, 21.2], [-2.04, 3.09, 22.39], [-0.0, 1.59, 22.75], [0.96, 3.93, 23.06], [-0.9, 5.43, 24.2], [5.1, 5.43, 2.37], [6.97, 3.92, 3.51], [6.0, 1.59, 3.81], [3.96, 3.08, 4.18], [5.05, 5.42, 5.37], [6.01, 3.07, 5.7], [8.06, 4.57, 6.04], [3.97, 3.08, 7.24], [6.02, 4.58, 7.58], [6.96, 2.23, 7.91], [8.06, 4.58, 9.1], [6.02, 6.07, 9.46], [5.05, 3.74, 9.78], [6.92, 2.24, 10.93], [6.03, 7.61, 11.32], [6.94, 5.21, 11.72], [4.93, 3.74, 13.29], [8.04, 2.84, 13.29], [5.98, 1.49, 13.3], [6.94, 5.22, 14.87], [6.06, 7.63, 15.25], [6.91, 2.26, 15.66], [5.04, 3.76, 16.8], [6.02, 6.09, 17.11], [8.05, 4.6, 17.48], [6.97, 2.25, 18.66], [6.01, 4.6, 18.99], [3.96, 3.1, 19.33], [8.05, 4.59, 20.53], [6.0, 3.09, 20.87], [5.04, 5.43, 21.2], [3.96, 3.09, 22.39], [6.0, 1.59, 22.75], [6.96, 3.93, 23.06], [5.1, 5.43, 24.2], [2.1, 9.27, 2.37], [3.96, 7.76, 3.51], [3.0, 5.43, 3.81], [0.96, 6.92, 4.17], [2.05, 9.27, 5.36], [3.0, 6.92, 5.7], [5.05, 8.42, 6.04], [0.96, 6.92, 7.24], [3.01, 8.42, 7.58], [3.98, 6.08, 7.9], [5.06, 8.4, 9.09], [3.03, 9.9, 9.48], [2.05, 7.59, 9.78], [3.94, 6.09, 10.92], [3.04, 11.46, 11.34], [3.9, 9.05, 11.76], [1.94, 7.61, 13.36], [5.04, 6.71, 13.3], [3.0, 5.35, 13.32], [3.93, 9.06, 14.88], [3.02, 11.47, 15.27], [3.92, 6.1, 15.66], [2.04, 7.6, 16.8], [3.01, 9.93, 17.12], [5.05, 8.44, 17.47], [3.97, 6.09, 18.66], [3.0, 8.44, 19.0], [0.96, 6.94, 19.34], [5.05, 8.43, 20.52], [3.0, 6.93, 20.87], [2.04, 9.28, 21.2], [0.96, 6.93, 22.39], [3.0, 5.43, 22.75], [3.96, 7.77, 23.06], [2.1, 9.27, 24.2], [8.1, 9.27, 2.37], [9.97, 7.76, 3.51], [9.0, 5.43, 3.81], [6.96, 6.92, 4.17], [8.06, 9.26, 5.36], [9.0, 6.91, 5.7], [11.05, 8.42, 6.03], [6.96, 6.92, 7.24], [9.02, 8.42, 7.58], [9.98, 6.08, 7.91], [11.05, 8.42, 9.11], [9.01, 9.93, 9.46], [8.08, 7.53, 9.75], [9.94, 6.08, 10.93], [9.05, 11.47, 11.34], [9.95, 9.09, 11.74], [7.94, 7.6, 13.3], [10.95, 6.77, 13.3], [8.96, 5.33, 13.3], [9.93, 9.09, 14.85], [9.04, 11.47, 15.25], [9.91, 6.09, 15.67], [8.05, 7.6, 16.8], [9.01, 9.94, 17.11], [11.05, 8.44, 17.47], [9.97, 6.09, 18.66], [9.01, 8.44, 18.99], [6.96, 6.94, 19.33], [11.05, 8.43, 20.52], [9.0, 6.93, 20.87], [8.04, 9.28, 21.2], [6.96, 6.93, 22.39], [9.0, 5.43, 22.75], [9.96, 7.77, 23.06], [8.1, 9.27, 24.2], [-0.02, 3.37, 10.87]], "top_of_the_easiest_route_A": [[1.08, 3.94, 0.0], [-2.0, 4.81, 0.0], [0.04, 6.2, 0.0], [-0.94, 2.45, 1.57], [-0.03, 0.06, 1.96], [-0.03, 0.06, 24.6], [-0.94, 2.45, 24.99], [7.08, 3.94, 0.0], [4.01, 4.81, 0.0], [6.04, 6.2, 0.0], [5.07, 2.45, 1.57], [5.97, 0.06, 1.96], [5.97, 0.06, 24.6], [5.07, 2.45, 24.99], [4.08, 7.78, 0.0], [1.0, 8.65, 0.0], [3.04, 10.04, 0.0], [2.07, 6.29, 1.57], [2.97, 3.9, 1.96], [2.97, 3.9, 24.6], [2.07, 6.29, 24.99], [10.08, 7.78, 0.0], [7.01, 8.65, 0.0], [9.04, 10.04, 0.0], [8.07, 6.29, 1.57], [8.97, 3.9, 1.96], [8.97, 3.9, 24.6], [8.07, 6.29, 24.99], [-0.9, 5.43, 2.37], [0.96, 3.92, 3.5], [-0.0, 1.59, 3.81], [-2.05, 3.08, 4.18], [-0.95, 5.43, 5.36], [-0.0, 3.08, 5.7], [2.05, 4.58, 6.04], [-2.05, 3.09, 7.23], [0.0, 4.59, 7.57], [0.96, 2.24, 7.9], [2.04, 4.58, 9.11], [0.01, 6.09, 9.47], [-0.96, 3.74, 9.76], [0.92, 2.25, 10.9], [0.02, 7.6, 11.36], [0.91, 5.22, 11.7], [-1.08, 3.77, 13.21], [1.92, 2.97, 13.28], [-0.04, 1.5, 13.28], [1.1, 5.22, 14.98], [0.02, 7.59, 15.2], [0.93, 2.24, 15.66], [-0.93, 3.76, 16.79], [0.02, 6.09, 17.12], [2.08, 4.58, 17.51], [0.97, 2.24, 18.66], [0.01, 4.59, 19.0], [-2.03, 3.08, 19.32], [2.06, 4.58, 20.53], [0.01, 3.08, 20.87], [-0.95, 5.43, 21.2], [-2.04, 3.08, 22.39], [0.0, 1.59, 22.75], [0.97, 3.92, 23.06], [-0.9, 5.43, 24.2], [5.1, 5.43, 2.37], [6.97, 3.92, 3.5], [6.0, 1.59, 3.81], [3.96, 3.08, 4.18], [5.04, 5.43, 5.37], [6.0, 3.08, 5.7], [8.05, 4.58, 6.04], [3.96, 3.09, 7.24], [6.0, 4.59, 7.57], [6.96, 2.24, 7.91], [8.05, 4.59, 9.11], [6.0, 6.09, 9.45], [5.06, 3.74, 9.77], [6.94, 2.2, 10.9], [6.02, 7.65, 11.32], [6.96, 5.34, 11.66], [4.87, 3.75, 13.25], [7.59, 3.21, 13.26], [5.91, 1.47, 13.27], [6.95, 5.3, 14.9], [6.04, 7.64, 15.24], [6.88, 2.24, 15.72], [5.04, 3.76, 16.84], [6.02, 6.09, 17.11], [8.06, 4.58, 17.47], [6.97, 2.24, 18.67], [6.02, 4.6, 19.0], [3.97, 3.08, 19.34], [8.06, 4.58, 20.52], [6.01, 3.08, 20.87], [5.05, 5.43, 21.2], [3.96, 3.08, 22.39], [6.0, 1.58, 22.75], [6.97, 3.92, 23.06], [5.1, 5.43, 24.2], [2.1, 9.27, 2.37], [3.97, 7.76, 3.51], [3.0, 5.43, 3.81], [0.96, 6.93, 4.17], [2.04, 9.27, 5.36], [3.0, 6.92, 5.7], [5.05, 8.43, 6.04], [0.95, 6.93, 7.24], [3.0, 8.43, 7.57], [3.95, 6.08, 7.91], [5.04, 8.44, 9.09], [3.0, 9.92, 9.45], [2.03, 7.6, 9.78], [3.91, 6.08, 10.9], [3.02, 11.46, 11.3], [3.94, 9.09, 11.7], [1.95, 7.61, 13.21], [4.95, 6.78, 13.28], [2.94, 5.35, 13.28], [3.94, 9.08, 14.84], [3.07, 11.48, 15.23], [3.94, 6.08, 15.66], [2.05, 7.58, 16.78], [3.02, 9.92, 17.08], [5.06, 8.44, 17.46], [3.98, 6.09, 18.66], [3.02, 8.43, 18.98], [0.97, 6.93, 19.33], [5.05, 8.43, 20.52], [3.01, 6.93, 20.86], [2.05, 9.27, 21.19], [0.96, 6.93, 22.39], [3.0, 5.43, 22.75], [3.97, 7.76, 23.06], [2.1, 9.27, 24.2], [8.1, 9.28, 2.37], [9.97, 7.76, 3.5], [9.0, 5.43, 3.81], [6.96, 6.93, 4.17], [8.05, 9.27, 5.36], [9.0, 6.92, 5.7], [11.05, 8.43, 6.04], [6.96, 6.93, 7.23], [9.01, 8.43, 7.57], [9.95, 6.08, 7.9], [11.05, 8.43, 9.09], [9.01, 9.92, 9.46], [8.04, 7.6, 9.77], [9.9, 6.08, 10.91], [9.06, 11.46, 11.32], [9.9, 9.06, 11.71], [7.92, 7.6, 13.29], [11.0, 6.72, 13.28], [8.97, 5.35, 13.29], [9.91, 9.04, 14.84], [9.1, 11.44, 15.24], [9.93, 6.07, 15.64], [8.06, 7.59, 16.78], [9.02, 9.92, 17.11], [11.06, 8.42, 17.46], [9.98, 6.07, 18.65], [9.02, 8.42, 18.98], [6.97, 6.93, 19.33], [11.06, 8.41, 20.52], [9.01, 6.92, 20.86], [8.05, 9.27, 21.2], [6.97, 6.93, 22.39], [9.01, 5.43, 22.75], [9.97, 7.77, 23.06], [8.1, 9.27, 24.2], [-0.28, 5.89, 14.16]]}, "run_times": ["search for forms and paths on the learned potential PET-MAD (169 atoms): 3,359 s on 16 vCPUs (AMD EPYC).", "r²SCAN relaxations of forms, paths and saddles in the DFT code, 6 runs (169 atoms): 23 to 70 s each on one H100.", "force constants on the learned potential PET-MAD, from which DFT's optimiser starts, 4 runs (169 atoms): 64 to 121 s each on 8 vCPUs (AMD EPYC, Intel Xeon).", "search for forms and paths on the learned potential PET-MAD, 7 runs (97 to 169 atoms): 2 to 1,311 s each on 8 vCPUs (AMD EPYC, Intel Xeon).", "r²SCAN single point, with a search for lower electronic states, in the DFT code, 7 runs (169 atoms): 33 to 39 s each on one H100.", "PBEsol stresses of the perfect crystal, for its lattice, in the DFT code (6 atoms): 51 s on 16 vCPUs (AMD EPYC).", "PBEsol single point, with a search for lower electronic states, in the DFT code, 3 runs (169 atoms): 21 to 26 s each on one H100.", "RPBE stresses of the perfect crystal, for its lattice, in the DFT code (6 atoms): 49 s on 16 vCPUs (AMD EPYC).", "RPBE single point, with a search for lower electronic states, in the DFT code, 3 runs (169 atoms): 22 to 24 s each on one H100.", "r²SCAN single point, with a search for lower electronic states, in the DFT code (168 atoms): 614 s on 16 vCPUs (AMD EPYC).", "PBEsol single point, with a search for lower electronic states, in the DFT code (168 atoms): 419 s on 16 vCPUs (AMD EPYC).", "RPBE single point, with a search for lower electronic states, in the DFT code (168 atoms): 442 s on 16 vCPUs (AMD EPYC).", "r²SCAN relaxations of forms, paths and saddles in the DFT code, 2 runs (97 atoms): 174 to 926 s each on 8 vCPUs (AMD EPYC, Intel Xeon).", "r²SCAN single point, with a search for lower electronic states, in the DFT code, 3 runs (96 to 97 atoms): 347 to 665 s each on 8 vCPUs (AMD EPYC).", "PBEsol single point, with a search for lower electronic states, in the DFT code, 3 runs (96 to 97 atoms): 184 to 675 s each on 8 vCPUs (AMD EPYC, Intel Xeon).", "RPBE single point, with a search for lower electronic states, in the DFT code, 3 runs (96 to 97 atoms): 164 to 230 s each on 8 vCPUs (AMD EPYC)."]}